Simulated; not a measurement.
{"formula": "Ta5GaGe2", "space_group": "I4/mcm", "property": "plasma frequency and Fermi velocity", "method": {"name": "r²SCAN", "program": "The DFT code and BoltzTraP2 26.3.1", "known_error": "In our tests on 28 metals, its plasma frequencies missed the measured ones by 13% in the median and were mostly too high, most of all in the magnets Fe and FeSn, at 1.7 and 2.6 times the measured."}, "notes": ["BoltzTraP2 interpolated the bands from 3649 irreducible k-points. The sums over the Fermi surface are at 300 K, without spin–orbit coupling. The plasma frequency is Drude's, unscreened. All electrons are taken to have one mean free path λ, which isn't calculated. Correlations that make electrons heavier are left out."], "values": {"plasma_frequency_eV": 2.46, "rms_fermi_velocity_1e5_m_per_s": 4.87, "resistivity_times_mean_free_path_1e-16_ohm_m2": 41.1, "lowest_plasma_frequency_eV": 2.41, "highest_plasma_frequency_eV": 2.55, "resistivity_times_mean_free_path_along_best_axis_1e-16_ohm_m2": 39.7, "resistivity_times_mean_free_path_along_worst_axis_1e-16_ohm_m2": 41.8}, "structure": {"cell": {"a": 6.642, "c": 12.021}, "sites": [["Ta", "4c", 0, 0, 0], ["Ta", "16l", 0.1617, 0.6617, 0.1535], ["Ga", "4a", 0, 0, 0.25], ["Ge", "8h", 0.3647, 0.8647, 0]], "relaxed_in": "r²SCAN", "starting_structure": "a guess, made by putting other elements into another crystal's structure, and relaxing or resizing it with learned potentials"}, "ground_state": {"method": "r²SCAN", "program": "dft", "energy_above_hull_meV_per_atom": 0, "magnetic_order": "none"}, "notes_on_the_results": {"notes": ["The plasma frequency is 2.41 eV in the ab plane and 2.55 along c, with a root mean square of 2.46. On their own k-mesh, these sums have 0.16 states per eV and atom at the Fermi level.", "The resistivity times λ is 41.8 × 10⁻¹⁶ Ω m² in the ab plane and 39.7 along c, with a harmonic mean of 41.1.", "The remaining notes are on the crystal's structure and ground state.", "Spin–orbit coupling takes the ground state's density of states at the Fermi level from 0.17 to 0.11 per eV per atom."]}, "run_times": {"this_property": ["r²SCAN single point with band energies, 15 runs (16 atoms, 200 k-points): from 10 s (bands at 38 k-points) to 54 s (bands at 912 k-points) on 16 vCPUs (AMD EPYC), summing to 9.1 min.", "BoltzTraP2, band interpolation and Boltzmann transport, 5 runs (16 atoms): from 3 s (8 bands, 38 irreducible k-points) to 15 s (11 bands, 1,352 irreducible k-points) on 4 vCPUs (AMD EPYC), summing to 29 s.", "BoltzTraP2, band interpolation and Boltzmann transport (16 atoms, 11 bands, 3,649 irreducible k-points): 69 s on 32 vCPUs (AMD EPYC).", "Together these used 3.1 vCPU-hours."]}}